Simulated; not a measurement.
{"series": "Adsorption of compounds of Co on Ru(0001), with a full layer of H in fcc hollows", "what_changes": "the ligands", "about": "These values are gathered from the members' own records, and the series may have further members that aren't given here. A pair of members is compared in the methods that have both. The methods disagree on it if two put it in opposite orders, each by more than any stated margin, and it's otherwise too close to tell if one is within that margin. Signs are counted likewise. A percentage is null where the mean size is within the margin. Agreement between methods doesn't show that they're right.", "quantities": [{"quantity": "adsorption energy, in eV", "methods_and_checks": ["Plane-wave PAW DFT, with one adsorbate in a periodic slab's cell. A learned potential proposed the poses, r²SCAN+rVV10 relaxed the best, and the other functionals took its lowest structure, which they relaxed again on metals and left as it was elsewhere, so another form may be lower in them. Each value is for the lowest structure found in which the adsorbate stays whole, counted from the clean slab and the free adsorbate, and is negative for binding. A member that reacted in every start, or in effect in its lowest structure, is missing. Reactions weren't searched for and no barrier was calculated, so a member with no remark on a lower product may be only metastable too. Members can also differ in their cell, as each one's coverage shows, and unlike surfaces in their slab's thickness and in how fully they're ended."], "members": [{"member": "Co(CO)3(NO)", "note": "1.0 per nm²; no bond to the surface; the search also met a lower product of a reaction, at -0.83 eV in r²SCAN+rVV10; its class is unchecked against measurements", "r²SCAN+rVV10": -0.49, "rev-vdW-DF2": -0.37, "vdW-DF2": -0.39}, {"member": "CoCp(CO)2", "note": "1.0 per nm²; no bond to the surface; its class is unchecked against measurements", "r²SCAN+rVV10": -0.66, "rev-vdW-DF2": -0.53, "vdW-DF2": -0.53}, {"member": "CoCp2", "note": "1.0 per nm²; no bond to the surface; its class is unchecked against measurements", "r²SCAN+rVV10": -1.15, "rev-vdW-DF2": -1.15, "vdW-DF2": -0.99}], "agreement": {"margin": 0.05, "all methods": {"on_each_member's_sign": {"agree": 3, "disagree": 0}, "on_each_pair's_order": {"agree": 3, "disagree": 0}}, "rev-vdW-DF2 against r²SCAN+rVV10": {"on_each_member's_sign": {"agree": 3, "disagree": 0}, "on_each_pair's_order": {"agree": 3, "disagree": 0}, "mean_difference": 0.0833, "mean_absolute_difference_as_percent_of_the_mean_size": 10.9, "mean_absolute_difference_in_changes_between_members_as_percent_of_their_mean_size": 19.7}, "vdW-DF2 against r²SCAN+rVV10": {"on_each_member's_sign": {"agree": 3, "disagree": 0}, "on_each_pair's_order": {"agree": 3, "disagree": 0}, "mean_difference": 0.13, "mean_absolute_difference_as_percent_of_the_mean_size": 17.0, "mean_absolute_difference_in_changes_between_members_as_percent_of_their_mean_size": 9.1}}}]}